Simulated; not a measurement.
{"series": "The ideal strength of polar orthorhombic crystals in shear on (0 0 1) along [1 0 0]", "what_changes": "the crystal", "about": "These values are gathered from the members' own records, and the series may have further members that aren't given here. A pair of members is compared in the methods that have both. The methods disagree on it if two put it in opposite orders, each by more than any stated margin, and it's otherwise too close to tell if one is within that margin. Signs are counted likewise. A percentage is null where the mean size is within the margin. Agreement between methods doesn't show that they're right.", "quantities": [{"quantity": "the peak stress, in GPa", "methods_and_checks": ["The ideal strength is the first peak of the true stress against the engineering strain, along a path that keeps the cell's periodicity and the symmetry that the load leaves. It is an upper bound for a crystal with no defects, and real ones usually fail far below it. Each functional followed its own path in VASP 6.6.1 (a patched build), but any value of HSE06's is an estimate from a single point. On the cases calculated so far, the main method missed its check against published measurements, most of them taken from abstracts or at second hand: a crystal's lowest limit in shear differed from the stress at an indenter's first pop-in by 38% (1.9 GPa) at the median of 22 crystals, and was the higher in 12, and the order was right in 83% of the pairs whose measurements differ by over 30%."], "members": [{"member": "polar orthorhombic ZrO2", "note": "The functionals peak at very different strains, so they may not fail in the same way.", "r2SCAN": 4.5, "PBEsol": 5.02, "RPBE": 1.21, "HSE06": 4.01}, {"member": "polar orthorhombic HfO2", "note": "The functionals peak at very different strains, so they may not fail in the same way.", "r2SCAN": 5.85, "PBEsol": 6.22, "RPBE": 1.91, "HSE06": 5.1}], "agreement": {"margin": 0.2, "all methods": {"on_each_member's_sign": {"agree": 2, "disagree": 0}, "on_each_pair's_order": {"agree": 1, "disagree": 0}}, "PBEsol against r2SCAN": {"on_each_member's_sign": {"agree": 2, "disagree": 0}, "on_each_pair's_order": {"agree": 1, "disagree": 0}, "mean_difference": 0.445, "mean_absolute_difference_as_percent_of_the_mean_size": 8.6, "mean_absolute_difference_in_changes_between_members_as_percent_of_their_mean_size": 11.1}, "RPBE against r2SCAN": {"on_each_member's_sign": {"agree": 2, "disagree": 0}, "on_each_pair's_order": {"agree": 1, "disagree": 0}, "mean_difference": -3.61, "mean_absolute_difference_as_percent_of_the_mean_size": 69.9, "mean_absolute_difference_in_changes_between_members_as_percent_of_their_mean_size": 48.1}, "HSE06 against r2SCAN": {"on_each_member's_sign": {"agree": 2, "disagree": 0}, "on_each_pair's_order": {"agree": 1, "disagree": 0}, "mean_difference": -0.62, "mean_absolute_difference_as_percent_of_the_mean_size": 12.0, "mean_absolute_difference_in_changes_between_members_as_percent_of_their_mean_size": 19.3}}}, {"quantity": "the strain at the peak, in per cent", "methods_and_checks": ["The ideal strength is the first peak of the true stress against the engineering strain, along a path that keeps the cell's periodicity and the symmetry that the load leaves. It is an upper bound for a crystal with no defects, and real ones usually fail far below it. Each functional followed its own path in VASP 6.6.1 (a patched build), but any value of HSE06's is an estimate from a single point. On the cases calculated so far, the main method missed its check against published measurements, most of them taken from abstracts or at second hand: a crystal's lowest limit in shear differed from the stress at an indenter's first pop-in by 38% (1.9 GPa) at the median of 22 crystals, and was the higher in 12, and the order was right in 83% of the pairs whose measurements differ by over 30%."], "members": [{"member": "polar orthorhombic ZrO2", "note": "The functionals peak at very different strains, so they may not fail in the same way.", "r2SCAN": 6.5, "PBEsol": 7.0, "RPBE": 3.0}, {"member": "polar orthorhombic HfO2", "note": "The functionals peak at very different strains, so they may not fail in the same way.", "r2SCAN": 7.4, "PBEsol": 7.9, "RPBE": 3.5}], "agreement": {"margin": 2.0, "all methods": {"on_each_member's_sign": {"agree": 2, "disagree": 0}, "on_each_pair's_order": {"agree": 0, "disagree": 0, "too_close_to_tell": 1}}, "PBEsol against r2SCAN": {"on_each_member's_sign": {"agree": 2, "disagree": 0}, "on_each_pair's_order": {"agree": 0, "disagree": 0, "too_close_to_tell": 1}, "mean_difference": 0.5, "mean_absolute_difference_as_percent_of_the_mean_size": 7.2, "mean_absolute_difference_in_changes_between_members_as_percent_of_their_mean_size": null}, "RPBE against r2SCAN": {"on_each_member's_sign": {"agree": 2, "disagree": 0}, "on_each_pair's_order": {"agree": 0, "disagree": 0, "too_close_to_tell": 1}, "mean_difference": -3.7, "mean_absolute_difference_as_percent_of_the_mean_size": 53.2, "mean_absolute_difference_in_changes_between_members_as_percent_of_their_mean_size": null}}}]}